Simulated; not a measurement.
{"material": "Pnma Ca₂Si(001) on P4/nmm Bi₂OS₂(001)", "family": "junctions of semiconductors and insulators", "design": {"substrate": "Bi2OS2", "film": "Ca2Si", "fit": 1}, "method": "One abrupt interface between two stoichiometric slabs in vacuum, at 0 K, with the film strained to the substrate. Indices are on the axes of each space group's standard setting. Each crystal was relaxed beforehand in r²SCAN+rVV10 in VASP. The learned potential PET-MAD ranked its faces and endings, and with D3 chose the arrangement, and but for magnetic metals and some other magnets set the film's thinning and inner displacements and each slab's far face, which DFT holds as they are. r²SCAN+rVV10 in our DFT code (PAW, 480 eV, dipole correction) relaxed up to 6 Å on each side of the interface, and the same atoms of each slab alone, for up to three pairs of endings. The values are those of the pair with the highest work of separation less the cost of its two cuts, which is the potential's less what the bare slabs gain in DFT. Band edges are those of the unstrained bulk crystals in HSE06, plus any spin–orbit shift, lined up by the atoms' potentials in each slab's middle, and followed to the interface along any field there. The spin–orbit shifts of Bi₂OS₂ are HSE06's own, on that build. They're how far the whole zone's edges move, against the mean potential, when the coupling is turned on.", "check_against_measurements": {"summary": "The valence offsets were compared with published measurements on 103 pairs, whatever face was measured, and the conduction offsets on 40, many of them derived from measured gaps. They were 0.91 and 0.93 eV off (root mean square). Half of the valence offsets were within 0.38 eV, but 19 missed by over 1 eV, and the worst by 3.9 eV. Sorted afterwards, those with a face that is said to be made neutral by a partly filled plane, or with a warning of a field, did no better than predicting no change, and those with a gap of over 6 eV were about 1.2 eV off. The work and the dipole are unchecked. About a fifth of the library was added after this comparison: most of its magnets, ordered alloys and semimetals, every crystal of over 24 atoms, and those with Pr, Nd or a noble gas.", "properties": {"valence offset": {"bar": "missed, with a mean error in a change of 0.92 eV, against a bar of 0.35 and 1.76 for predicting no change", "least_change_taken_as_resolved": "0.95 eV"}, "conduction offset": {"bar": "missed, with a mean error in a change of 0.70 eV, against a bar of 0.35 and 1.42 for predicting no change", "least_change_taken_as_resolved": "0.95 eV"}}}, "warnings": ["Nothing tests how far the two crystals would react in time, or whether this interface could be grown. Other faces, endings or oxygen contents can give very different values."], "caution": "Some of these results are doubtful; see the notes after them.", "substrate": {"formula": "Bi2OS2", "space_group": "P4/nmm", "lattice_lengths_A": [3.951, 3.951, 13.92], "face": "(001)", "cells_in_the_ending": 1, "outer_planes_before_relaxing": "S, Bi at 0.4 Å, S at 2.9 Å", "on_the_relaxed_bare_face": "each element's outermost atom lies at a depth of 0.0 Å for S, 0.3 Å for Bi and 5.4 Å for O", "hse06_gap_eV": 0.66, "r2scan_rvv10_gap_without_spin_orbit_coupling_eV": 1.16, "spin_orbit_coupling_included": true, "bare_ionisation_energy_eV": 5.43, "bare_electron_affinity_eV": 4.76}, "film": {"formula": "Ca2Si", "space_group": "Pnma", "lattice_lengths_A": [7.59, 4.809, 8.998], "face": "(001)", "cells_in_the_ending": 1, "outer_planes_before_relaxing": "Ca, CaSi at 0.8 Å, CaSi at 2.4 Å", "on_the_relaxed_bare_face": "each element's outermost atom lies at a depth of 0.0 Å for Ca and 0.6 Å for Si", "note": "The lattice lengths are the unstrained crystal's, and the bare levels the strained film's.", "hse06_gap_eV": 0.68, "r2scan_rvv10_gap_without_spin_orbit_coupling_eV": 0.5, "spin_orbit_coupling_included": false, "bare_ionisation_energy_eV": 2.79, "bare_electron_affinity_eV": 2.11}, "fit": "3 cells of Ca₂Si(001) on 7 of Bi₂OS₂(001), with [1-10] along [120], in 109.3 Å² and 230 atoms; the film is strained by +2.6% and −2.7% in the plane and +0.3% along its normal", "values": {"valence_offset_eV": null, "conduction_offset_eV": null, "work_of_separation_J_per_m2": 1.08, "shortest_distance_across_A": 2.22, "interface_dipole_eV": null, "alignment": null}, "standard_errors": {}, "definitions": {"valence_offset_eV": "The film's valence edge less the substrate's.", "conduction_offset_eV": "The film's conduction edge less the substrate's.", "work_of_separation_J_per_m2": "The energy to part the interface into two relaxed slabs, with the film still strained.", "shortest_distance_across_A": "The shortest distance between an atom of the substrate and one of the film.", "interface_dipole_eV": "How far joining raises the film's levels against the substrate's, from where a common vacuum level puts them."}, "search": ["the learned potential PET-MAD, with D3's dispersion, relaxed 32 placings, and has a work of separation of 0.92 J/m² for this one", "Bi₂OS₂ ends, before relaxing and in one cell of its face, in S, Bi at 0.4 Å, S at 2.9 Å", "Ca₂Si ends, before relaxing and in one cell of its face, in Ca, CaSi at 0.8 Å, CaSi at 2.4 Å"], "other_endings": [], "bonding": "shortest distance across 2.22 Å (Si–S, the film's atom first); contacts within 1.17 times their covalent radii and 0.7 Å of both atoms' shortest: Si–S 0.9 per nm² at 2.22 Å, Ca–S 9.2 per nm² at 2.73–2.98 Å, Ca–Bi 0.9 per nm² at 3.36 Å", "structure": {"cell_A": [[3.951, 7.902, 0.0], [-11.852, 3.951, 0.0], [0.0, 0.0, 61.44]], "symbols": "S Bi S Bi O O Bi S Bi S S Bi S Bi O O Bi S Bi S S Bi S Bi O O Bi S Bi S S Bi S Bi O O Bi S Bi S S Bi S Bi O O Bi S Bi S S Bi S Bi O O Bi S Bi S S Bi S Bi O O Bi S Bi S S Bi S Bi O O Bi S Bi S S Bi S Bi O O Bi S Bi S S Bi S Bi O O Bi S Bi S S Bi S Bi O O Bi S Bi S S Bi S Bi O O Bi S Bi S S Bi S Bi O O Bi S Bi S S Bi S Bi O O Bi S Bi S Ca Si Ca Ca Si Ca Ca Si Ca Ca Si Ca Ca Si Ca Ca Si Ca Ca Si Ca Ca Si Ca Ca Si Ca Ca Si Ca Ca Si Ca Ca Si Ca Ca Si Ca Ca Si Ca Ca Si Ca Ca Si Ca Ca Si Ca Ca Si Ca Ca Si Ca Ca Si Ca Ca Si Ca Ca Si Ca Ca Si Ca Ca Si Ca Ca Si Ca Ca Si Ca Ca Si Ca Ca Si Ca Ca Si Ca Ca Si Ca", "substrate_atoms": 140, "positions_from_the_learned_potential_A": [[-7.9, 5.93, 6.71], [-5.93, 3.95, 7.05], [-5.93, 3.95, 9.53], [-7.9, 5.93, 10.87], [-7.9, 3.95, 12.12], [-5.93, 5.93, 12.12], [-5.93, 3.95, 13.38], [-7.9, 5.93, 14.73], [-7.9, 5.93, 17.23], [-5.93, 3.95, 17.59], [-7.9, 5.93, 20.57], [-5.93, 3.95, 20.93], [-5.93, 3.95, 23.44], [-7.9, 5.93, 24.79], [-7.9, 3.95, 26.04], [-5.93, 5.93, 26.04], [-5.93, 3.95, 27.3], [-7.94, 5.91, 28.52], [-7.87, 5.82, 30.93], [-6.02, 3.89, 31.38], [-7.9, 9.88, 6.71], [-5.93, 7.9, 7.05], [-5.93, 7.9, 9.53], [-7.9, 9.88, 10.87], [-7.9, 7.9, 12.12], [-5.93, 9.88, 12.12], [-5.93, 7.9, 13.38], [-7.9, 9.88, 14.73], [-7.9, 9.88, 17.23], [-5.93, 7.9, 17.59], [-7.9, 9.88, 20.57], [-5.93, 7.9, 20.93], [-5.93, 7.9, 23.44], [-7.9, 9.88, 24.79], [-7.9, 7.9, 26.04], [-5.93, 9.88, 26.04], [-5.93, 7.9, 27.3], [-7.93, 9.85, 28.72], [-7.87, 9.92, 31.34], [-6.07, 7.85, 31.36], [-3.95, 5.93, 6.71], [-1.98, 3.95, 7.05], [-1.97, 3.95, 9.53], [-3.95, 5.93, 10.87], [-3.95, 3.95, 12.12], [-1.98, 5.93, 12.12], [-1.98, 3.95, 13.38], [-3.95, 5.93, 14.73], [-3.95, 5.93, 17.23], [-1.98, 3.95, 17.59], [-3.95, 5.93, 20.57], [-1.98, 3.95, 20.93], [-1.98, 3.95, 23.44], [-3.95, 5.93, 24.79], [-3.95, 3.95, 26.04], [-1.98, 5.93, 26.04], [-1.98, 3.95, 27.3], [-3.91, 5.93, 28.87], [-4.03, 5.97, 31.62], [-1.8, 4.1, 31.8], [-3.95, 9.88, 6.71], [-1.98, 7.9, 7.05], [-1.97, 7.9, 9.53], [-3.95, 9.88, 10.87], [-3.95, 7.9, 12.12], [-5.93, 1.98, 12.12], [-1.98, 7.9, 13.38], [-3.95, 9.88, 14.73], [-3.95, 9.88, 17.23], [-1.98, 7.9, 17.59], [-3.95, 9.88, 20.57], [-1.98, 7.9, 20.93], [-1.98, 7.9, 23.44], [-3.95, 9.88, 24.79], [-3.95, 7.9, 26.04], [-5.93, 1.98, 26.04], [-1.98, 7.9, 27.3], [-3.95, 9.88, 28.69], [-3.98, 9.74, 31.15], [-1.83, 8.02, 31.8], [0.0, 1.98, 6.71], [-9.89, 3.95, 7.05], [-9.88, 3.95, 9.53], [-0.0, 1.98, 10.87], [0.0, 0.0, 12.12], [-9.88, 5.93, 12.12], [-9.88, 3.95, 13.38], [-0.0, 1.98, 14.73], [-0.0, 1.98, 17.23], [-9.88, 3.95, 17.59], [-0.0, 1.98, 20.57], [-9.88, 3.95, 20.93], [-9.88, 3.95, 23.44], [-0.0, 1.98, 24.79], [0.0, 0.0, 26.04], [-9.88, 5.93, 26.04], [-9.88, 3.95, 27.3], [0.07, 2.05, 28.78], [0.01, 1.93, 31.26], [-9.78, 3.94, 31.59], [0.0, 5.93, 6.71], [1.97, 3.95, 7.05], [1.98, 3.95, 9.53], [0.0, 5.93, 10.87], [-0.0, 3.95, 12.12], [1.98, 5.93, 12.12], [1.98, 3.95, 13.38], [0.0, 5.93, 14.73], [0.0, 5.93, 17.23], [1.98, 3.95, 17.59], [0.0, 5.93, 20.57], [1.98, 3.95, 20.93], [1.98, 3.95, 23.44], [0.0, 5.93, 24.79], [-0.0, 3.95, 26.04], [1.98, 5.93, 26.04], [1.98, 3.95, 27.3], [-0.0, 5.91, 28.55], [-0.1, 5.93, 30.99], [1.91, 4.03, 31.95], [-3.95, 1.98, 6.71], [1.97, 7.9, 7.05], [1.98, 7.9, 9.53], [-3.95, 1.98, 10.87], [-0.0, 7.9, 12.12], [-1.98, 1.98, 12.12], [1.98, 7.9, 13.38], [-3.95, 1.98, 14.73], [-3.95, 1.98, 17.23], [1.98, 7.9, 17.59], [-3.95, 1.98, 20.57], [1.98, 7.9, 20.93], [1.98, 7.9, 23.44], [-3.95, 1.98, 24.79], [-0.0, 7.9, 26.04], [-1.98, 1.98, 26.04], [1.98, 7.9, 27.3], [-3.95, 1.97, 28.66], [-3.76, 2.05, 31.14], [2.0, 7.95, 31.16], [-0.31, 9.04, 54.73], [-0.37, 6.21, 54.11], [-0.27, 0.74, 54.11], [-2.44, 7.73, 52.62], [-2.38, 2.25, 52.45], [1.15, 7.11, 51.73], [0.5, 1.18, 50.43], [-1.68, 8.18, 49.79], [-3.01, 1.86, 49.5], [0.24, 6.58, 48.16], [2.87, 8.15, 47.87], [-3.23, 7.26, 47.23], [-3.89, 1.33, 45.92], [-0.42, 6.18, 45.28], [-0.41, 0.65, 44.99], [-2.35, 7.79, 43.64], [-2.34, 2.25, 43.35], [1.12, 7.1, 42.71], [0.46, 1.17, 41.4], [-1.68, 8.18, 40.76], [-3.01, 1.86, 40.47], [0.24, 6.58, 39.13], [2.87, 8.15, 38.84], [-3.26, 7.24, 38.17], [0.03, 9.19, 36.94], [-0.38, 6.12, 36.22], [-0.37, 0.73, 36.02], [-2.35, 7.73, 34.54], [-2.49, 2.15, 34.61], [1.45, 7.27, 33.84], [-6.89, 5.08, 54.73], [-3.0, 10.16, 54.11], [-2.91, 4.69, 54.11], [-9.03, 3.78, 52.62], [-5.02, 6.2, 52.45], [-5.44, 3.16, 51.73], [-2.14, 5.14, 50.43], [-8.27, 4.23, 49.79], [-5.64, 5.81, 49.5], [-6.34, 2.62, 48.16], [-3.72, 4.2, 47.87], [-9.81, 3.31, 47.23], [-6.52, 5.28, 45.92], [-3.06, 10.13, 45.28], [-3.05, 4.6, 44.99], [-8.94, 3.83, 43.64], [-4.97, 6.2, 43.35], [-5.46, 3.15, 42.71], [-2.17, 5.12, 41.4], [-8.27, 4.23, 40.76], [-5.64, 5.81, 40.47], [-6.34, 2.62, 39.13], [-3.72, 4.2, 38.84], [-9.83, 3.31, 38.13], [-6.59, 5.29, 36.85], [-3.08, 10.16, 36.2], [-2.95, 4.63, 36.02], [-9.15, 3.82, 34.38], [-4.95, 6.19, 34.55], [-5.26, 3.31, 33.99], [2.33, 5.08, 54.73], [-9.59, 6.21, 54.11], [-5.54, 8.64, 54.11], [0.19, 3.78, 52.62], [-7.65, 10.15, 52.45], [-8.07, 7.11, 51.73], [-4.77, 9.09, 50.43], [0.95, 4.23, 49.79], [-8.28, 9.76, 49.5], [-8.98, 6.58, 48.16], [-6.35, 8.15, 47.87], [-0.6, 3.31, 47.23], [-9.15, 9.23, 45.92], [-9.64, 6.18, 45.28], [-5.68, 8.55, 44.99], [0.28, 3.83, 43.64], [-7.61, 10.16, 43.35], [-8.1, 7.1, 42.71], [-4.81, 9.07, 41.4], [0.95, 4.23, 40.76], [-8.28, 9.76, 40.47], [-8.98, 6.58, 39.13], [-6.35, 8.15, 38.84], [-0.59, 3.31, 38.14], [2.62, 5.24, 36.87], [-9.63, 6.19, 36.2], [-5.59, 8.62, 35.99], [0.1, 3.76, 34.3], [-7.68, 10.16, 34.58], [-7.8, 7.39, 33.81]], "relaxed_positions_A": [[-7.9, 5.93, 6.71], [-5.93, 3.95, 7.05], [-5.93, 3.95, 9.53], [-7.9, 5.93, 10.87], [-7.9, 3.95, 12.12], [-5.93, 5.93, 12.12], [-5.93, 3.95, 13.38], [-7.9, 5.93, 14.73], [-7.9, 5.93, 17.23], [-5.93, 3.95, 17.59], [-7.9, 5.93, 20.57], [-5.93, 3.95, 20.93], [-5.93, 3.95, 23.44], [-7.9, 5.93, 24.79], [-7.9, 3.95, 26.04], [-5.93, 5.93, 26.04], [-5.93, 3.95, 27.3], [-7.93, 5.9, 28.53], [-8.1, 5.98, 30.96], [-6.26, 4.14, 31.49], [-7.9, 9.88, 6.71], [-5.93, 7.9, 7.05], [-5.93, 7.9, 9.53], [-7.9, 9.88, 10.87], [-7.9, 7.9, 12.12], [-5.93, 9.88, 12.12], [-5.93, 7.9, 13.38], [-7.9, 9.88, 14.73], [-7.9, 9.88, 17.23], [-5.93, 7.9, 17.59], [-7.9, 9.88, 20.57], [-5.93, 7.9, 20.93], [-5.93, 7.9, 23.44], [-7.9, 9.88, 24.79], [-7.9, 7.9, 26.04], [-5.93, 9.88, 26.04], [-5.93, 7.9, 27.3], [-7.91, 9.89, 28.72], [-7.96, 10.27, 31.24], [-6.1, 7.99, 31.35], [-3.95, 5.93, 6.71], [-1.98, 3.95, 7.05], [-1.97, 3.95, 9.53], [-3.95, 5.93, 10.87], [-3.95, 3.95, 12.12], [-1.98, 5.93, 12.12], [-1.98, 3.95, 13.38], [-3.95, 5.93, 14.73], [-3.95, 5.93, 17.23], [-1.98, 3.95, 17.59], [-3.95, 5.93, 20.57], [-1.98, 3.95, 20.93], [-1.98, 3.95, 23.44], [-3.95, 5.93, 24.79], [-3.95, 3.95, 26.04], [-1.98, 5.93, 26.04], [-1.98, 3.95, 27.3], [-3.92, 5.94, 28.91], [-4.15, 6.22, 31.66], [-2.26, 4.06, 33.46], [-3.95, 9.88, 6.71], [-1.98, 7.9, 7.05], [-1.97, 7.9, 9.53], [-3.95, 9.88, 10.87], [-3.95, 7.9, 12.12], [-5.93, 1.98, 12.12], [-1.98, 7.9, 13.38], [-3.95, 9.88, 14.73], [-3.95, 9.88, 17.23], [-1.98, 7.9, 17.59], [-3.95, 9.88, 20.57], [-1.98, 7.9, 20.93], [-1.98, 7.9, 23.44], [-3.95, 9.88, 24.79], [-3.95, 7.9, 26.04], [-5.93, 1.98, 26.04], [-1.98, 7.9, 27.3], [-3.95, 9.9, 28.65], [-4.01, 9.92, 31.13], [-2.1, 8.02, 31.82], [0.0, 1.98, 6.71], [-9.89, 3.95, 7.05], [-9.88, 3.95, 9.53], [0.0, 1.98, 10.87], [0.0, 0.0, 12.12], [-9.88, 5.93, 12.12], [-9.88, 3.95, 13.38], [0.0, 1.98, 14.73], [0.0, 1.98, 17.23], [-9.88, 3.95, 17.59], [0.0, 1.98, 20.57], [-9.88, 3.95, 20.93], [-9.88, 3.95, 23.44], [0.0, 1.98, 24.79], [0.0, 0.0, 26.04], [-9.88, 5.93, 26.04], [-9.88, 3.95, 27.3], [0.01, 1.99, 28.65], [-0.48, 2.45, 31.07], [-9.83, 4.07, 31.66], [0.0, 5.93, 6.71], [1.97, 3.95, 7.05], [1.98, 3.95, 9.53], [0.0, 5.93, 10.87], [0.0, 3.95, 12.12], [1.98, 5.93, 12.12], [1.98, 3.95, 13.38], [0.0, 5.93, 14.73], [0.0, 5.93, 17.23], [1.98, 3.95, 17.59], [0.0, 5.93, 20.57], [1.98, 3.95, 20.93], [1.98, 3.95, 23.44], [0.0, 5.93, 24.79], [0.0, 3.95, 26.04], [1.98, 5.93, 26.04], [1.98, 3.95, 27.3], [-0.0, 5.87, 28.58], [-0.4, 5.59, 31.01], [1.89, 4.5, 32.43], [-3.95, 1.98, 6.71], [1.97, 7.9, 7.05], [1.98, 7.9, 9.53], [-3.95, 1.98, 10.87], [0.0, 7.9, 12.12], [-1.98, 1.98, 12.12], [1.98, 7.9, 13.38], [-3.95, 1.98, 14.73], [-3.95, 1.98, 17.23], [1.98, 7.9, 17.59], [-3.95, 1.98, 20.57], [1.98, 7.9, 20.93], [1.98, 7.9, 23.44], [-3.95, 1.98, 24.79], [0.0, 7.9, 26.04], [-1.98, 1.98, 26.04], [1.98, 7.9, 27.3], [-3.97, 1.95, 28.59], [-3.47, 2.16, 31.02], [1.5, 7.65, 31.24], [-0.14, 9.18, 54.9], [-0.2, 6.35, 54.27], [-0.1, 0.89, 54.28], [-2.27, 7.88, 52.78], [-2.22, 2.39, 52.62], [1.31, 7.26, 51.9], [0.66, 1.33, 50.6], [-1.51, 8.33, 49.96], [-2.84, 2.01, 49.66], [0.41, 6.72, 48.33], [3.04, 8.3, 48.03], [-3.06, 7.41, 47.39], [-3.72, 1.48, 46.08], [-0.25, 6.33, 45.44], [-0.24, 0.8, 45.15], [-2.18, 7.93, 43.81], [-2.17, 2.4, 43.52], [1.29, 7.24, 42.88], [0.63, 1.32, 41.57], [-1.51, 8.33, 40.93], [-2.84, 2.01, 40.64], [0.41, 6.72, 39.3], [3.04, 8.3, 39.01], [-3.08, 7.37, 38.33], [0.09, 9.34, 37.07], [-0.21, 6.27, 36.4], [-0.22, 0.84, 36.21], [-2.24, 7.8, 34.57], [-2.36, 2.17, 34.62], [1.61, 7.07, 33.91], [-6.72, 5.23, 54.9], [-2.83, 10.31, 54.27], [-2.74, 4.84, 54.28], [-8.86, 3.93, 52.78], [-4.85, 6.35, 52.62], [-5.27, 3.31, 51.9], [-1.97, 5.28, 50.6], [-8.1, 4.38, 49.96], [-5.48, 5.96, 49.66], [-6.17, 2.77, 48.33], [-3.55, 4.35, 48.03], [-9.65, 3.46, 47.39], [-6.35, 5.43, 46.08], [-2.89, 10.28, 45.44], [-2.88, 4.75, 45.15], [-8.77, 3.98, 43.81], [-4.8, 6.35, 43.52], [-5.29, 3.29, 42.88], [-2.01, 5.27, 41.57], [-8.1, 4.38, 40.93], [-5.48, 5.96, 40.64], [-6.17, 2.77, 39.3], [-3.55, 4.35, 39.01], [-9.68, 3.47, 38.29], [-6.46, 5.42, 36.98], [-2.82, 10.29, 36.32], [-2.84, 4.74, 36.13], [-8.98, 3.98, 34.4], [-4.89, 6.34, 34.7], [-5.09, 3.46, 33.9], [2.5, 5.23, 54.9], [-9.42, 6.35, 54.27], [-5.37, 8.79, 54.28], [0.36, 3.93, 52.78], [-7.48, 10.3, 52.62], [-7.9, 7.26, 51.9], [-4.6, 9.23, 50.6], [1.12, 4.38, 49.96], [-8.11, 9.91, 49.66], [-8.81, 6.72, 48.33], [-6.18, 8.3, 48.03], [-0.43, 3.46, 47.39], [-8.99, 9.38, 46.08], [-9.47, 6.33, 45.44], [-5.51, 8.7, 45.15], [0.45, 3.98, 43.81], [-7.44, 10.3, 43.52], [-7.93, 7.24, 42.88], [-4.64, 9.22, 41.57], [1.12, 4.38, 40.93], [-8.11, 9.91, 40.64], [-8.81, 6.72, 39.3], [-6.18, 8.3, 39.01], [-0.44, 3.47, 38.36], [2.82, 5.38, 37.09], [-9.47, 6.29, 36.38], [-5.4, 8.78, 36.16], [0.33, 3.8, 34.58], [-7.46, 10.32, 34.84], [-7.59, 7.62, 33.85]], "largest_force_eV_per_A": 0.044}, "notes_on_the_results": {"warnings": ["The joined cell has next to no gap in r²SCAN, so the offsets depend on how the states there are filled.", "The joined cell has rearranged, moving an atom of S in Bi₂OS₂ by 2.0 Å, and another search could end elsewhere.", "The crystals have begun to react or mix, and the values include that. These atoms have lost at least half of their shortest bonds to their own crystal, and are bonded to the other: 1 Bi of Bi₂OS₂ (from S to Ca).", "The comparison with measurements had no search of the whole zone, and took every spin–orbit shift from r²SCAN, so it doesn't test how the edges of Bi₂OS₂ are found here."], "why_null": "Values of valence_offset_eV, conduction_offset_eV, interface_dipole_eV and alignment that aren't known to be sound are left out."}, "run_times": ["structure search with the learned potential PET-MAD and D3 (230 atoms): 549 s on 16 vCPUs (AMD EPYC).", "r²SCAN+rVV10 potentials and edges of a bulk crystal in our DFT code, 2 runs (10 to 12 atoms): 5 to 7 s each on 16 vCPUs (AMD EPYC).", "HSE06 band edges of a bulk crystal in our DFT code, 2 runs (10 to 12 atoms): 9 to 19 s each on 16 vCPUs (AMD EPYC, Intel Xeon).", "r²SCAN+rVV10 relaxation of a slab in our DFT code, 3 runs (90 to 230 atoms): 91 to 2,843 s each on 16 vCPUs (AMD EPYC, Intel Xeon).", "r²SCAN+rVV10 single point of a slab in our DFT code (230 atoms): 324 s on 60 vCPUs (AMD EPYC).", "r²SCAN+rVV10 single point of a slab in our DFT code, 2 runs (90 to 140 atoms): 75 to 125 s each on 16 vCPUs (AMD EPYC, Intel Xeon).", "HSE06 band edges of Bi₂OS₂, at listed points and over the zone, in our DFT code (10 atoms): 23 s on 16 vCPUs (Intel Xeon).", "HSE06 band edges of Bi₂OS₂ over the zone, without and with spin–orbit coupling, each started from r²SCAN, in our DFT code (10 atoms): 63 s on 16 vCPUs (Intel Xeon).", "HSE06 band edges of Ca₂Si, at listed points and over the zone, in our DFT code (12 atoms): 16 s on 16 vCPUs (Intel Xeon)."]}